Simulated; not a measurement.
{"material": "P4/nmm NaMgAs(001) on R-3m GeSb₂Te₄(0001)", "family": "junctions of semiconductors and insulators", "design": {"substrate": "GeSb2Te4", "film": "NaMgAs", "fit": 1}, "method": "One abrupt interface between two stoichiometric slabs in vacuum, at 0 K, with the film strained to the substrate. Indices are on the axes of each space group's standard setting. Each crystal was relaxed beforehand in r²SCAN+rVV10 in VASP. The learned potential PET-MAD ranked its faces and endings, and with D3 chose the arrangement, and but for magnetic metals and some other magnets set the film's thinning and inner displacements and each slab's far face, which DFT holds as they are. r²SCAN+rVV10 in our DFT code (PAW, 480 eV, dipole correction) relaxed up to 6 Å on each side of the interface, and the same atoms of each slab alone, for up to three pairs of endings. The values are those of the pair with the highest work of separation less the cost of its two cuts, which is the potential's less what the bare slabs gain in DFT. Band edges are those of the unstrained bulk crystals in HSE06, plus any spin–orbit shift, lined up by the atoms' potentials in each slab's middle, and followed to the interface along any field there. The spin–orbit shifts of GeSb₂Te₄ are HSE06's own, on that build. They're how far the whole zone's edges move, against the mean potential, when the coupling is turned on. The spin–orbit shifts of NaMgAs are from r²SCAN in VASP.", "check_against_measurements": {"summary": "The valence offsets were compared with published measurements on 103 pairs, whatever face was measured, and the conduction offsets on 40, many of them derived from measured gaps. They were 0.91 and 0.93 eV off (root mean square). Half of the valence offsets were within 0.38 eV, but 19 missed by over 1 eV, and the worst by 3.9 eV. Sorted afterwards, those with a face that is said to be made neutral by a partly filled plane, or with a warning of a field, did no better than predicting no change, and those with a gap of over 6 eV were about 1.2 eV off. The work and the dipole are unchecked. About a fifth of the library was added after this comparison: most of its magnets, ordered alloys and semimetals, every crystal of over 24 atoms, and those with Pr, Nd or a noble gas.", "properties": {"valence offset": {"bar": "missed, with a mean error in a change of 0.92 eV, against a bar of 0.35 and 1.76 for predicting no change", "least_change_taken_as_resolved": "0.95 eV"}, "conduction offset": {"bar": "missed, with a mean error in a change of 0.70 eV, against a bar of 0.35 and 1.42 for predicting no change", "least_change_taken_as_resolved": "0.95 eV"}}}, "known_limit": "Our DFT code often warns that a k-mesh, which is shifted off Γ, lacks the crystal's symmetry. For 107 bulk crystals with that warning, the HSE06 gaps were within 0.1 eV of VASP's. Its effect on the slabs is untested.", "warnings": ["GeSb₂Te₄ is a small ordered cell, which stands for a crystal whose mixed atoms are usually disordered. Its gap and band edges may differ from a random one's by a few tenths of an eV.", "Nothing tests how far the two crystals would react in time, or whether this interface could be grown. Other faces, endings or oxygen contents can give very different values."], "caution": "Some of these results are doubtful; see the notes after them.", "substrate": {"formula": "GeSb2Te4", "space_group": "R-3m", "lattice_lengths_A": [4.26, 4.26, 41.25], "face": "(0001)", "cells_in_the_ending": 1, "outer_planes_before_relaxing": "Te, Sb at 1.7 Å", "on_the_relaxed_bare_face": "each element's outermost atom lies at a depth of 0.0 Å for Te, 1.7 Å for Sb and 5.4 Å for Ge", "hse06_gap_eV": 0.12, "r2scan_rvv10_gap_without_spin_orbit_coupling_eV": 0.31, "spin_orbit_coupling_included": true, "bare_ionisation_energy_eV": 4.6, "bare_electron_affinity_eV": 4.48}, "film": {"formula": "NaMgAs", "space_group": "P4/nmm", "lattice_lengths_A": [4.365, 4.365, 7.084], "face": "(001)", "cells_in_the_ending": 1, "outer_planes_before_relaxing": "Na, As at 1.0 Å, Mg₂ at 2.6 Å", "on_the_relaxed_bare_face": "each element's outermost atom lies at a depth of 0.0 Å for Na, 0.9 Å for As and 2.5 Å for Mg", "note": "The lattice lengths are the unstrained crystal's, and the bare levels the strained film's.", "hse06_gap_eV": 1.76, "r2scan_rvv10_gap_without_spin_orbit_coupling_eV": 1.73, "spin_orbit_coupling_included": true, "bare_ionisation_energy_eV": 3.16, "bare_electron_affinity_eV": 1.4}, "fit": "5 cells of NaMgAs(001) on 6 of GeSb₂Te₄(0001), with [100] along [1-210], in 94.3 Å² and 174 atoms; the film is strained by +1.4% and −2.4% in the plane and +0.5% along its normal", "values": {"valence_offset_eV": null, "conduction_offset_eV": null, "work_of_separation_J_per_m2": 0.32, "shortest_distance_across_A": 3.14, "interface_dipole_eV": null, "alignment": null}, "standard_errors": {"valence_offset_eV": null, "conduction_offset_eV": null, "interface_dipole_eV": null}, "definitions": {"valence_offset_eV": "The film's valence edge less the substrate's.", "conduction_offset_eV": "The film's conduction edge less the substrate's.", "work_of_separation_J_per_m2": "The energy to part the interface into two relaxed slabs, with the film still strained.", "shortest_distance_across_A": "The shortest distance between an atom of the substrate and one of the film.", "interface_dipole_eV": "How far joining raises the film's levels against the substrate's, from where a common vacuum level puts them.", "standard_errors": "Rough allowances for tied endings, a field in a slab, charge in r²SCAN's bands or a semimetal's gap on the k-mesh. They aren't statistical, and leave out the method's own error."}, "search": ["the learned potential PET-MAD, with D3's dispersion, relaxed 32 placings, and has a work of separation of 0.50 J/m² for this one", "GeSb₂Te₄ ends, before relaxing and in one cell of its face, in Te, Sb at 1.7 Å", "NaMgAs ends, before relaxing and in one cell of its face, in Na, As at 1.0 Å, Mg₂ at 2.6 Å"], "other_endings": [], "bonding": "shortest distance across 3.14 Å (Na–Te, the film's atom first); contacts within 1.17 times their covalent radii and 0.7 Å of both atoms' shortest: Na–Te 5.3 per nm² at 3.14–3.34 Å", "structure": {"cell_A": [[4.26, 0.0, 0.0], [0.0, 22.135, 0.0], [0.0, 0.0, 60.48]], "symbols": "Te Sb Te Ge Te Sb Te Te Sb Te Ge Te Sb Te Te Sb Te Ge Te Sb Te Te Sb Te Ge Te Sb Te Te Sb Te Ge Te Sb Te Te Sb Te Ge Te Sb Te Te Sb Te Ge Te Sb Te Te Sb Te Ge Te Sb Te Te Sb Te Ge Te Sb Te Te Sb Te Ge Te Sb Te Te Sb Te Ge Te Sb Te Te Sb Te Ge Te Sb Te Na As Mg Mg As Na Na As Mg Mg As Na Na As Mg Mg As Na Na As Mg Mg As Na Na As Mg Mg As Na Na As Mg Mg As Na Na As Mg Mg As Na Na As Mg Mg As Na Na As Mg Mg As Na Na As Mg Mg As Na Na As Mg Mg As Na Na As Mg Mg As Na Na As Mg Mg As Na Na As Mg Mg As Na Na As Mg Mg As Na", "substrate_atoms": 84, "positions_from_the_learned_potential_A": [[0.0, 2.46, 6.99], [2.14, 1.23, 8.69], [0.0, 0.0, 10.7], [-0.0, 2.46, 12.35], [2.13, 1.23, 14.04], [2.13, 3.69, 16.05], [-0.0, 2.46, 17.75], [2.13, 1.23, 20.71], [0.0, 0.0, 22.41], [0.0, 2.46, 24.42], [2.13, 1.23, 26.1], [2.13, 3.69, 27.79], [4.2, 2.46, 29.75], [2.09, 1.22, 31.45], [2.13, 6.15, 6.99], [0.01, 4.92, 8.69], [2.13, 3.69, 10.7], [2.13, 6.15, 12.35], [4.26, 4.92, 14.04], [4.26, 7.38, 16.05], [2.13, 6.15, 17.75], [4.26, 4.92, 20.71], [2.13, 3.69, 22.41], [2.13, 6.15, 24.42], [4.26, 4.92, 26.1], [0.0, 7.39, 27.8], [2.19, 6.15, 29.75], [0.04, 4.9, 31.46], [0.0, 9.84, 6.99], [2.14, 8.61, 8.69], [0.0, 7.38, 10.7], [-0.0, 9.84, 12.35], [2.13, 8.61, 14.04], [2.13, 11.07, 16.05], [-0.0, 9.84, 17.75], [2.13, 8.61, 20.71], [0.0, 7.38, 22.41], [0.0, 9.84, 24.42], [2.13, 8.61, 26.1], [2.13, 11.08, 27.79], [4.19, 9.84, 29.75], [2.09, 8.6, 31.46], [2.13, 13.53, 6.99], [0.01, 12.3, 8.69], [2.13, 11.07, 10.7], [2.13, 13.53, 12.35], [4.26, 12.3, 14.04], [4.26, 14.76, 16.05], [2.13, 13.53, 17.75], [4.26, 12.3, 20.71], [2.13, 11.07, 22.41], [2.13, 13.53, 24.42], [4.26, 12.3, 26.1], [4.24, 14.76, 27.77], [2.17, 13.53, 29.76], [4.24, 12.31, 31.49], [0.0, 17.22, 6.99], [2.14, 15.99, 8.69], [0.0, 14.76, 10.7], [-0.0, 17.22, 12.35], [2.13, 15.99, 14.04], [2.13, 18.45, 16.05], [-0.0, 17.22, 17.75], [2.13, 15.99, 20.71], [0.0, 14.76, 22.41], [0.0, 17.22, 24.42], [2.13, 15.99, 26.1], [2.15, 18.44, 27.77], [4.23, 17.22, 29.77], [2.16, 16.01, 31.51], [2.13, 20.91, 6.99], [0.01, 19.68, 8.69], [2.13, 18.45, 10.7], [2.13, 20.9, 12.35], [4.26, 19.68, 14.04], [4.26, 22.13, 16.05], [2.13, 20.9, 17.75], [4.26, 19.68, 20.71], [2.13, 18.45, 22.41], [2.13, 20.9, 24.42], [4.26, 19.68, 26.1], [4.24, 22.13, 27.78], [2.16, 20.9, 29.75], [4.24, 19.69, 31.49], [0.97, 7.16, 53.49], [3.1, 9.37, 52.57], [0.97, 9.37, 50.99], [3.1, 7.16, 51.01], [0.97, 7.16, 49.46], [3.11, 9.37, 48.44], [0.98, 7.15, 46.53], [3.11, 9.37, 45.48], [0.98, 9.37, 43.91], [3.11, 7.15, 43.94], [0.98, 7.15, 42.37], [3.11, 9.37, 41.32], [0.98, 7.15, 39.41], [3.12, 9.38, 38.44], [1.0, 9.37, 36.86], [3.09, 7.16, 36.88], [0.96, 7.16, 35.35], [3.28, 9.49, 34.22], [0.97, 2.73, 53.49], [3.1, 4.94, 52.57], [0.97, 4.94, 50.99], [3.1, 2.73, 51.01], [0.97, 2.73, 49.46], [3.11, 4.94, 48.44], [0.98, 2.73, 46.53], [3.11, 4.94, 45.48], [0.98, 4.94, 43.91], [3.11, 2.73, 43.94], [0.98, 2.73, 42.37], [3.11, 4.94, 41.32], [0.98, 2.73, 39.41], [3.07, 4.95, 38.44], [0.94, 4.94, 36.87], [3.1, 2.73, 36.89], [0.97, 2.73, 35.36], [2.87, 4.96, 34.23], [0.97, 20.44, 53.49], [3.1, 0.52, 52.57], [0.97, 0.51, 50.99], [3.1, 20.44, 51.01], [0.97, 20.44, 49.46], [3.11, 0.51, 48.44], [0.98, 20.44, 46.53], [3.11, 0.51, 45.48], [0.98, 0.51, 43.91], [3.11, 20.44, 43.94], [0.98, 20.44, 42.37], [3.11, 0.51, 41.32], [0.98, 20.44, 39.41], [3.13, 0.52, 38.44], [1.0, 0.52, 36.87], [3.12, 20.44, 36.89], [1.0, 20.44, 35.36], [3.31, 0.43, 34.23], [0.97, 16.01, 53.49], [3.1, 18.22, 52.57], [0.97, 18.22, 50.99], [3.1, 16.01, 51.01], [0.97, 16.01, 49.46], [3.11, 18.22, 48.44], [0.98, 16.01, 46.53], [3.11, 18.22, 45.48], [0.98, 18.22, 43.91], [3.11, 16.01, 43.94], [0.98, 16.01, 42.37], [3.11, 18.22, 41.32], [0.98, 16.01, 39.41], [3.1, 18.22, 38.43], [0.96, 18.23, 36.85], [3.09, 16.01, 36.89], [0.95, 16.01, 35.35], [3.01, 18.17, 34.14], [0.97, 11.59, 53.49], [3.1, 13.8, 52.57], [0.97, 13.79, 50.99], [3.1, 11.58, 51.01], [0.97, 11.58, 49.46], [3.11, 13.79, 48.44], [0.98, 11.58, 46.53], [3.11, 13.79, 45.48], [0.98, 13.79, 43.91], [3.11, 11.58, 43.94], [0.98, 11.58, 42.37], [3.11, 13.79, 41.32], [0.98, 11.58, 39.41], [3.1, 13.8, 38.43], [0.97, 13.8, 36.85], [3.12, 11.59, 36.89], [1.0, 11.59, 35.35], [3.04, 13.87, 34.14]], "relaxed_positions_A": [[0.0, 2.46, 6.99], [2.14, 1.23, 8.69], [0.0, 0.0, 10.7], [0.0, 2.46, 12.35], [2.13, 1.23, 14.04], [2.13, 3.69, 16.05], [0.0, 2.46, 17.75], [2.13, 1.23, 20.71], [0.0, 0.0, 22.41], [0.0, 2.46, 24.42], [2.13, 1.23, 26.1], [2.13, 3.68, 27.8], [4.2, 2.46, 29.76], [2.1, 1.22, 31.47], [2.13, 6.15, 6.99], [0.01, 4.92, 8.69], [2.13, 3.69, 10.7], [2.13, 6.15, 12.35], [4.26, 4.92, 14.04], [4.26, 7.38, 16.05], [2.13, 6.15, 17.75], [4.26, 4.92, 20.71], [2.13, 3.69, 22.41], [2.13, 6.15, 24.42], [4.26, 4.92, 26.1], [0.0, 7.38, 27.8], [2.19, 6.16, 29.76], [0.04, 4.89, 31.47], [0.0, 9.84, 6.99], [2.14, 8.61, 8.69], [0.0, 7.38, 10.7], [0.0, 9.84, 12.35], [2.13, 8.61, 14.04], [2.13, 11.07, 16.05], [0.0, 9.84, 17.75], [2.13, 8.61, 20.71], [0.0, 7.38, 22.41], [0.0, 9.84, 24.42], [2.13, 8.61, 26.1], [2.13, 11.07, 27.79], [4.2, 9.86, 29.77], [2.09, 8.58, 31.48], [2.13, 13.53, 6.99], [0.01, 12.3, 8.69], [2.13, 11.07, 10.7], [2.13, 13.53, 12.35], [4.26, 12.3, 14.04], [4.26, 14.76, 16.05], [2.13, 13.53, 17.75], [4.26, 12.3, 20.71], [2.13, 11.07, 22.41], [2.13, 13.53, 24.42], [4.26, 12.3, 26.1], [4.25, 14.75, 27.78], [2.18, 13.55, 29.78], [4.27, 12.29, 31.52], [0.0, 17.22, 6.99], [2.14, 15.99, 8.69], [0.0, 14.76, 10.7], [0.0, 17.22, 12.35], [2.13, 15.99, 14.04], [2.13, 18.45, 16.05], [0.0, 17.22, 17.75], [2.13, 15.99, 20.71], [0.0, 14.76, 22.41], [0.0, 17.22, 24.42], [2.13, 15.99, 26.1], [2.14, 18.43, 27.78], [4.22, 17.22, 29.79], [2.13, 15.99, 31.53], [2.13, 20.91, 6.99], [0.01, 19.68, 8.69], [2.13, 18.45, 10.7], [2.13, 20.9, 12.35], [4.26, 19.68, 14.04], [4.26, 22.13, 16.05], [2.13, 20.9, 17.75], [4.26, 19.68, 20.71], [2.13, 18.45, 22.41], [2.13, 20.9, 24.42], [4.26, 19.68, 26.1], [4.25, 22.11, 27.79], [2.17, 20.9, 29.77], [4.26, 19.67, 31.52], [0.97, 7.16, 53.56], [3.1, 9.38, 52.63], [0.96, 9.37, 51.05], [3.1, 7.16, 51.08], [0.97, 7.16, 49.52], [3.11, 9.37, 48.51], [0.98, 7.16, 46.59], [3.1, 9.37, 45.55], [0.97, 9.37, 43.98], [3.1, 7.16, 44.0], [0.98, 7.16, 42.44], [3.11, 9.37, 41.39], [0.98, 7.16, 39.47], [3.12, 9.38, 38.43], [0.99, 9.37, 36.86], [3.1, 7.16, 36.88], [0.96, 7.16, 35.31], [3.23, 9.44, 34.3], [0.97, 2.74, 53.56], [3.1, 4.95, 52.63], [0.96, 4.94, 51.05], [3.1, 2.73, 51.08], [0.97, 2.73, 49.52], [3.11, 4.95, 48.51], [0.98, 2.73, 46.59], [3.1, 4.95, 45.55], [0.97, 4.95, 43.98], [3.1, 2.73, 44.0], [0.98, 2.73, 42.44], [3.11, 4.95, 41.39], [0.98, 2.73, 39.47], [3.08, 4.95, 38.44], [0.95, 4.95, 36.86], [3.1, 2.73, 36.88], [0.97, 2.73, 35.31], [2.94, 4.95, 34.3], [0.97, 20.44, 53.56], [3.1, 0.52, 52.63], [0.96, 0.52, 51.05], [3.1, 20.44, 51.08], [0.97, 20.44, 49.52], [3.11, 0.52, 48.51], [0.98, 20.44, 46.59], [3.1, 0.52, 45.55], [0.97, 0.52, 43.98], [3.1, 20.44, 44.0], [0.98, 20.44, 42.44], [3.11, 0.52, 41.39], [0.98, 20.44, 39.47], [3.12, 0.51, 38.43], [1.0, 0.52, 36.86], [3.12, 20.43, 36.89], [1.0, 20.44, 35.3], [3.23, 0.46, 34.31], [0.97, 16.02, 53.56], [3.1, 18.23, 52.63], [0.96, 18.23, 51.05], [3.1, 16.01, 51.08], [0.97, 16.02, 49.52], [3.11, 18.23, 48.51], [0.98, 16.01, 46.59], [3.1, 18.23, 45.55], [0.97, 18.23, 43.98], [3.1, 16.01, 44.0], [0.98, 16.01, 42.44], [3.11, 18.23, 41.39], [0.98, 16.01, 39.47], [3.1, 18.22, 38.42], [0.97, 18.23, 36.84], [3.09, 16.01, 36.88], [0.95, 16.01, 35.29], [3.04, 18.18, 34.23], [0.97, 11.59, 53.56], [3.1, 13.8, 52.63], [0.96, 13.8, 51.05], [3.1, 11.59, 51.08], [0.97, 11.59, 49.52], [3.11, 13.8, 48.51], [0.98, 11.59, 46.59], [3.1, 13.8, 45.55], [0.97, 13.8, 43.98], [3.1, 11.59, 44.0], [0.98, 11.59, 42.44], [3.11, 13.8, 41.39], [0.98, 11.59, 39.47], [3.1, 13.81, 38.42], [0.97, 13.8, 36.84], [3.12, 11.59, 36.89], [1.0, 11.59, 35.3], [3.06, 13.84, 34.22]], "largest_force_eV_per_A": 0.014}, "notes_on_the_results": {"warnings": ["Spin–orbit coupling may close or invert GeSb₂Te₄'s gap, so its edges may be out by a few tenths of an eV.", "The comparison with measurements had no search of the whole zone, and took every spin–orbit shift from r²SCAN, so it doesn't test how the edges of GeSb₂Te₄ are found here."], "why_null": "Values of valence_offset_eV, conduction_offset_eV, interface_dipole_eV and alignment that aren't known to be sound are left out."}, "run_times": ["structure search with the learned potential PET-MAD and D3 (174 atoms): 195 s on 16 vCPUs (AMD EPYC).", "r²SCAN+rVV10 potentials and edges of a bulk crystal in our DFT code, 2 runs (6 to 7 atoms): 4 to 18 s each on 16 vCPUs (AMD EPYC, Intel Xeon).", "HSE06 band edges of a bulk crystal in our DFT code, 2 runs (6 to 7 atoms): 12 to 31 s each on 16 vCPUs (AMD EPYC).", "r²SCAN+rVV10 relaxation of a slab in our DFT code, 3 runs (84 to 174 atoms): 126 to 3,827 s each on 16 vCPUs (AMD EPYC, Intel Xeon).", "r²SCAN+rVV10 single point of a slab in our DFT code, 3 runs (84 to 174 atoms): 81 to 1,401 s each on 16 vCPUs (AMD EPYC).", "HSE06 band edges of GeSb₂Te₄, at listed points and over the zone, in our DFT code (7 atoms): 35 s on 16 vCPUs (Intel Xeon).", "HSE06 band edges of GeSb₂Te₄ over the zone, without and with spin–orbit coupling, each started from r²SCAN, in our DFT code (7 atoms): 131 s on 16 vCPUs (Intel Xeon).", "HSE06 band edges of NaMgAs, at listed points and over the zone, in our DFT code (6 atoms): 10 s on 16 vCPUs (AMD EPYC)."]}